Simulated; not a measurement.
{"formula": "BaCu4Te3", "space_group": "Cmcm", "property": "orbital make-up of the electronic states", "method": {"name": "r²SCAN, with Löwdin's projections of the states", "program": "our DFT code", "known_error": "In our tests on 61 crystals, our DFT code and VASP agreed within 0.05 eV on a centre and 1 point on a share nine times in ten, but another choice of orbitals often changes a share by 10 to 60% of itself, and typically moves a centre by 0.1 eV, or by 0.3 for an early metal's d and 0.7 for a metal's p."}, "notes": ["Our DFT code projects the states on free atoms' orbitals, made orthogonal by Löwdin's method, and our own script averages over energy, so counts and shares are approximate.", "A shell's centre is the mean energy of the middle 80% of its filled states, over all its element's atoms, and its marks are the means around their 10% and 90% points. Its count includes its share of the bonds, so a formally empty shell has one too.", "Energies are from the valence-band top, and states are counted down to −12 eV, or −17 for Ba 5p, Te 5s and Te 5p. A shell may have gaps between its marks, so its centre is a mean and needn't be a level. Weight in a distant band can pull a mark far out, and the centre too.", "The shares of the highest filled and the lowest empty state are means over any states that are degenerate with them. Those within 0.3 eV can differ, since a flatter band nearby can outweigh that state.", "The rest of the states lies in shells that aren't named, such as most elements' outer s, or in no orbital, as between the atoms. Most metals' empty p shells aren't projected on, so their neighbours' counts and shares take in part of that weight.", "The empty d shell of Ba is projected on for the shares, and not for the counts.", "The d shell of Ba is wide enough to take in part of the neighbours' states, so its weight in the filled states can be too high.", "These states are calculated without spin–orbit coupling, which would split Ba 5p and Te 5p, and could mix or swap the make-up of the band edges.", "The remaining notes are on the crystal's structure and ground state.", "r²SCAN puts Cu's and Ag's filled d levels too high, so such a compound's gap is typically 0.6 to 1.1 eV too narrow, and can close."], "structure": {"cell": {"a": 4.367, "b": 15.91, "c": 10.908}, "sites": [["Ba", "4c", 0, 0.2403, 0.25], ["Cu", "8f", 0, 0.0191, 0.114], ["Cu", "8f", 0, 0.441, 0.086], ["Te", "4c", 0, 0.5617, 0.25], ["Te", "8f", 0, 0.1456, 0.5512]], "relaxed_in": "r²SCAN", "starting_structure": "a guess, made by putting other elements into another crystal's structure, and relaxing or resizing it with learned potentials"}, "values": {"filled_shells": {"Ba 5p": {"electrons_per_atom": 6.0, "centre_eV": -14.36, "lower_mark_eV": -14.5, "upper_mark_eV": -13.8}, "Cu 3d": {"electrons_per_atom": 9.8, "centre_eV": -3.06, "lower_mark_eV": -4.4, "upper_mark_eV": -1.9}, "Te 5s": {"electrons_per_atom": 1.8, "centre_eV": -12.1, "lower_mark_eV": -12.9, "upper_mark_eV": -8.6}, "Te 5p": {"electrons_per_atom": 5.0, "centre_eV": -3.6, "lower_mark_eV": -5.9, "upper_mark_eV": -1.2}}, "shares_within_0.3_eV_of_the_valence_band_top_percent": {"Te 5p": 60, "Cu 3d": 34, "Ba 5d": 3, "the rest": 3}, "shares_within_0.3_eV_of_the_conduction_band_bottom_percent": {"Ba 5d": 51, "Te 5p": 11, "Cu 3d": 6, "Te 5s": 2, "the rest": 31}, "shares_of_the_highest_filled_state_percent": {"Te 5p": 65, "Cu 3d": 33, "the rest": 1}, "shares_of_the_lowest_empty_state_percent": {"Ba 5d": 51, "Te 5p": 8, "Cu 3d": 5, "Te 5s": 2, "the rest": 33}}, "ground_state": {"method": "r²SCAN", "program": "our DFT code", "energy_above_hull_meV_per_atom": 25, "magnetic_order": "none"}, "notes_on_the_results": {"notes": ["The highest energy at which Ba 5p holds most of the states is −14.14 eV, and the next band begins 0.90 eV above that."]}, "run_times": {"this_property": ["Our DFT code, r²SCAN single point with density of states, 2 runs (16 atoms, 324 k-points, 845-point k-mesh for the density of states): 74 s to 1.8 min each on 16 vCPUs.", "Of these, the runs added for the analysis of the shells (methods run: r²SCAN) used 29 vCPU-minutes.", "Of these, the runs added for the analysis of the band edges (methods run: r²SCAN) used 20 vCPU-minutes.", "A calculation may also rest on runs that weren't added for it."]}}